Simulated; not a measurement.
{"material": "P6₃/mmc InSe(0001) on Pnma GdAlO₃(110)", "family": "junctions of semiconductors and insulators", "design": {"substrate": "GdAlO3", "film": "InSe", "fit": 1}, "method": "One abrupt interface between two stoichiometric slabs in vacuum, at 0 K, with the film strained to the substrate. Indices are on the axes of each space group's standard setting. Each crystal was relaxed beforehand in r²SCAN+rVV10 in VASP. The learned potential PET-MAD ranked its faces and endings, and with D3 chose the arrangement, and but for magnetic metals and some other magnets set the film's thinning and inner displacements and each slab's far face, which DFT holds as they are. r²SCAN+rVV10 in our DFT code (PAW, 480 eV, dipole correction) relaxed up to 6 Å on each side of the interface, and the same atoms of each slab alone, for up to three pairs of endings. The values are those of the pair with the highest work of separation less the cost of its two cuts, which is the potential's less what the bare slabs gain in DFT. Band edges are those of the unstrained bulk crystals in HSE06, plus any spin–orbit shift from r²SCAN in VASP, lined up by the atoms' potentials in each slab's middle, and followed to the interface along any field there.", "check_against_measurements": {"summary": "The valence offsets were compared with published measurements on 103 pairs, whatever face was measured, and the conduction offsets on 40, many of them derived from measured gaps. They were 0.91 and 0.93 eV off (root mean square). Half of the valence offsets were within 0.38 eV, but 19 missed by over 1 eV, and the worst by 3.9 eV. Sorted afterwards, those with a face that is said to be made neutral by a partly filled plane, or with a warning of a field, did no better than predicting no change, and those with a gap of over 6 eV were about 1.2 eV off. The work and the dipole are unchecked. About a fifth of the library was added after this comparison: most of its magnets, ordered alloys and semimetals, every crystal of over 24 atoms, and those with Pr, Nd or a noble gas.", "properties": {"valence offset": {"bar": "missed, with a mean error in a change of 0.92 eV, against a bar of 0.35 and 1.76 for predicting no change", "least_change_taken_as_resolved": "0.95 eV"}, "conduction offset": {"bar": "missed, with a mean error in a change of 0.70 eV, against a bar of 0.35 and 1.42 for predicting no change", "least_change_taken_as_resolved": "0.95 eV"}}}, "warnings": ["The 4f electrons of Gd are held in the core, as for a trivalent atom, by pslibrary's PAW files with an added f projector that was set by agreement with VASP.", "Nothing tests whether the two crystals would react, or whether this interface could be grown. Other faces, endings or oxygen contents can give very different values."], "caution": "Some of these results are doubtful; see the notes after them.", "substrate": {"formula": "GdAlO3", "space_group": "Pnma", "lattice_lengths_A": [5.278, 7.403, 5.214], "face": "(110)", "cells_in_the_ending": 1, "outer_planes_before_relaxing": "GdO₂, O at 0.4 Å, Al₂ at 1.1 Å, GdO₂ at 2.0 Å", "hse06_gap_eV": 6.84, "r2scan_rvv10_gap_without_spin_orbit_coupling_eV": 5.81, "spin_orbit_coupling_included": true, "bare_ionisation_energy_eV": 7.54, "bare_electron_affinity_eV": 0.7}, "film": {"formula": "InSe", "space_group": "P6_3/mmc", "lattice_lengths_A": [4.026, 4.026, 16.911], "face": "(0001)", "cells_in_the_ending": 1, "outer_planes_before_relaxing": "Se, In at 1.3 Å", "note": "The lattice lengths are the unstrained crystal's, and the bare levels the strained film's.", "hse06_gap_eV": 1.12, "r2scan_rvv10_gap_without_spin_orbit_coupling_eV": 0.81, "spin_orbit_coupling_included": true, "bare_ionisation_energy_eV": 5.67, "bare_electron_affinity_eV": 4.54}, "fit": "7 cells of InSe(0001) on 2 of GdAlO₃(110), with [1-540] along [001], in 94.8 Å² and 264 atoms; the film is strained by −1.4% and −2.1% in the plane and +1.2% along its normal", "values": {"valence_offset_eV": 1.79, "conduction_offset_eV": -3.92, "work_of_separation_J_per_m2": 0.34, "shortest_distance_across_A": 3.04, "interface_dipole_eV": -0.08, "alignment": "straddling (type I), with the lower conduction edge in InSe and the higher valence edge in InSe"}, "standard_errors": {"work_of_separation_J_per_m2": 0.01, "valence_offset_eV": 0.03, "conduction_offset_eV": 0.03, "interface_dipole_eV": 0.04, "shortest_distance_across_A": 0.05}, "definitions": {"valence_offset_eV": "The film's valence edge less the substrate's.", "conduction_offset_eV": "The film's conduction edge less the substrate's.", "work_of_separation_J_per_m2": "The energy to part the interface into two relaxed slabs, with the film still strained.", "shortest_distance_across_A": "The shortest distance between an atom of the substrate and one of the film.", "interface_dipole_eV": "How far joining raises the film's levels against the substrate's, from where a common vacuum level puts them.", "standard_errors": "Rough allowances for tied endings, a field in a slab, charge in r²SCAN's bands or a semimetal's gap on the k-mesh. They aren't statistical, and leave out the method's own error."}, "search": ["the learned potential PET-MAD, with D3's dispersion, relaxed 64 placings of 2 pairs of endings, and has a work of separation of 0.40 J/m² for this one", "GdAlO₃ ends, before relaxing and in one cell of its face, in GdO₂, O at 0.4 Å, Al₂ at 1.1 Å, GdO₂ at 2.0 Å", "InSe ends, before relaxing and in one cell of its face, in Se, In at 1.3 Å", "the potential has no spin, and was given Y in place of Gd"], "other_endings": ["in the same DFT with GdAlO₃ ending in GdO₂, O at 0.5 Å, Al₂ at 1.2 Å, GdO₂ at 2.1 Å, which ranks 0.02 J/m² behind: valence offset +1.74 eV, conduction offset −3.97 eV, dipole −0.01 eV and work of separation 0.37 J/m² (its joined cell's furthest atom, of O, moved 1.13 Å)", "another pair of endings ties with the first, in this ranking or in the potential's alone, so its values could have come first"], "bonding": "shortest distance across 3.04 Å (Se–Gd, the film's atom first); contacts within 1.17 times their covalent radii and 0.7 Å of both atoms' shortest: Se–Gd 2.1 per nm² at 3.04–3.09 Å", "structure": {"cell_A": [[-10.429, 0.0, 0.0], [-5.214, -9.092, 0.0], [0.0, 0.0, 57.6]], "symbols": "O O Gd O Al Al O Gd O O O O Gd O Al Al O Gd O O O O Gd O Al Al O Gd O O O O Gd O Al Al O Gd O O O O Gd O Al Al O Gd O O O O Gd O Al Al O Gd O O O O Gd O Al Al O Gd O O O O Gd O Al Al O Gd O O O O Gd O Al Al O Gd O O O O Gd O Al Al O Gd O O O O Gd O Al Al O Gd O O O O Gd O Al Al O Gd O O O O Gd O Al Al O Gd O O O O Gd O Al Al O Gd O O O O Gd O Al Al O Gd O O O O Gd O Al Al O Gd O O O O Gd O Al Al O Gd O O O O Gd O Al Al O Gd O O Se In In Se Se In In Se Se In In Se Se In In Se Se In In Se Se In In Se Se In In Se Se In In Se Se In In Se Se In In Se Se In In Se Se In In Se Se In In Se Se In In Se Se In In Se Se In In Se Se In In Se Se In In Se Se In In Se Se In In Se Se In In Se", "substrate_atoms": 180, "positions_from_the_learned_potential_A": [[-8.27, -2.66, 6.68], [-6.08, -0.89, 6.91], [-5.16, -2.86, 6.9], [-6.2, -4.9, 6.92], [-10.38, -5.79, 7.99], [-7.61, -1.44, 7.78], [-9.06, -6.9, 8.25], [-10.44, -8.82, 8.59], [-9.81, -4.28, 8.77], [-6.66, -2.56, 8.87], [-9.31, -1.66, 8.85], [-7.45, -9.02, 8.89], [-7.63, -4.53, 8.79], [-6.35, -6.54, 9.11], [-7.9, -7.43, 9.79], [-10.37, -2.88, 9.93], [-9.38, -8.32, 10.59], [-7.89, -1.22, 10.78], [-8.29, -5.84, 10.75], [-6.26, -4.09, 10.91], [-8.91, -3.22, 11.02], [-5.66, -1.46, 11.06], [-5.29, -6.11, 11.19], [-6.76, -8.05, 11.28], [-10.45, -8.99, 12.01], [-7.82, -4.42, 11.96], [-8.94, -0.8, 12.75], [-10.38, -2.81, 12.91], [-10.03, -7.44, 13.01], [-6.7, -5.57, 13.06], [-9.31, -4.86, 13.1], [-7.42, -2.99, 13.15], [-7.77, -7.61, 13.26], [-6.33, -0.53, 13.41], [-7.82, -1.43, 14.16], [-10.43, -5.98, 14.16], [-9.31, -2.33, 14.9], [-7.87, -4.35, 15.05], [-8.22, -8.97, 15.16], [-6.33, -7.1, 15.21], [-8.94, -6.39, 15.25], [-5.61, -4.52, 15.3], [-5.26, -0.05, 15.4], [-6.7, -2.06, 15.56], [-10.43, -2.96, 16.3], [-7.82, -7.51, 16.3], [-8.94, -3.86, 17.05], [-10.38, -5.88, 17.2], [-10.03, -1.41, 17.31], [-6.7, -8.63, 17.36], [-9.31, -7.92, 17.4], [-7.42, -6.05, 17.44], [-7.77, -1.58, 17.55], [-6.33, -3.6, 17.71], [-7.82, -4.5, 18.45], [-10.43, -9.04, 18.45], [-9.31, -5.4, 19.2], [-7.87, -7.41, 19.35], [-8.22, -2.94, 19.46], [-6.33, -1.07, 19.51], [-8.94, -0.36, 19.55], [-5.61, -7.58, 19.59], [-5.26, -3.11, 19.7], [-6.7, -5.13, 19.86], [-10.41, -6.03, 20.6], [-7.82, -1.5, 20.64], [-8.88, -6.97, 21.33], [-10.35, -8.91, 21.43], [-9.98, -4.48, 21.55], [-6.76, -2.7, 21.61], [-9.38, -1.84, 21.69], [-7.36, -0.07, 21.85], [-7.75, -4.71, 21.84], [-6.26, -6.72, 22.04], [-7.75, -7.6, 22.82], [-10.5, -3.05, 22.68], [-9.3, -8.47, 23.51], [-8.01, -1.42, 23.76], [-8.19, -6.02, 23.72], [-6.33, -4.28, 23.75], [-8.99, -3.38, 23.73], [-5.84, -1.63, 23.85], [-5.21, -6.18, 24.06], [-6.57, -8.13, 24.4], [-5.28, -0.12, 24.62], [-8.04, -4.51, 24.82], [-9.38, -1.02, 25.66], [-10.42, -3.03, 25.75], [-9.59, -5.05, 25.68], [-7.41, -3.28, 25.91], [-3.06, -2.66, 6.68], [-0.86, -0.89, 6.91], [-10.37, -2.86, 6.9], [-11.41, -4.9, 6.92], [-5.17, -5.79, 7.99], [-2.4, -1.44, 7.78], [-14.28, -6.9, 8.25], [-5.22, -8.82, 8.59], [-4.59, -4.28, 8.77], [-11.87, -2.56, 8.87], [-4.1, -1.66, 8.85], [-12.66, -9.02, 8.89], [-12.84, -4.53, 8.79], [-11.56, -6.54, 9.11], [-13.11, -7.43, 9.79], [-5.15, -2.88, 9.93], [-14.59, -8.32, 10.59], [-2.68, -1.22, 10.78], [-13.5, -5.84, 10.75], [-11.48, -4.09, 10.91], [-3.69, -3.22, 11.02], [-10.87, -1.46, 11.06], [-10.5, -6.11, 11.19], [-11.98, -8.05, 11.28], [-5.24, -8.99, 12.01], [-2.61, -4.42, 11.96], [-3.73, -0.8, 12.75], [-5.16, -2.81, 12.91], [-4.82, -7.44, 13.01], [-11.92, -5.57, 13.06], [-4.1, -4.86, 13.1], [-2.21, -2.99, 13.15], [-12.99, -7.61, 13.26], [-1.12, -0.53, 13.41], [-2.61, -1.43, 14.16], [-5.21, -5.98, 14.16], [-4.1, -2.33, 14.9], [-2.66, -4.35, 15.05], [-13.43, -8.97, 15.16], [-11.55, -7.1, 15.21], [-3.73, -6.39, 15.25], [-10.83, -4.52, 15.3], [-0.05, -0.05, 15.4], [-1.49, -2.06, 15.56], [-5.21, -2.96, 16.3], [-13.04, -7.51, 16.3], [-3.73, -3.86, 17.05], [-5.16, -5.88, 17.2], [-4.82, -1.41, 17.31], [-11.92, -8.63, 17.36], [-14.53, -7.92, 17.4], [-12.64, -6.05, 17.44], [-2.56, -1.58, 17.55], [-11.55, -3.6, 17.71], [-2.61, -4.5, 18.45], [-5.21, -9.04, 18.45], [-4.1, -5.4, 19.2], [-13.09, -7.41, 19.35], [-3.0, -2.94, 19.46], [-1.12, -1.07, 19.51], [-3.73, -0.36, 19.55], [-10.83, -7.58, 19.59], [-10.48, -3.11, 19.7], [-11.92, -5.13, 19.86], [-5.19, -6.03, 20.6], [-2.61, -1.51, 20.67], [-14.09, -6.96, 21.31], [-5.15, -8.91, 21.43], [-4.79, -4.47, 21.55], [-11.93, -2.72, 21.57], [-4.21, -1.85, 21.64], [-2.15, -0.09, 21.87], [-12.98, -4.69, 21.81], [-11.49, -6.7, 22.02], [-12.97, -7.57, 22.81], [-5.28, -3.03, 22.68], [-14.51, -8.46, 23.49], [-2.76, -1.4, 24.0], [-13.43, -5.98, 23.7], [-11.56, -4.28, 23.74], [-3.77, -3.33, 23.7], [-11.0, -1.63, 23.82], [-10.42, -6.19, 24.01], [-11.81, -8.09, 24.36], [-10.44, -0.13, 24.61], [-2.8, -4.42, 24.78], [-4.25, -0.97, 25.72], [-5.31, -3.03, 25.75], [-4.3, -4.97, 25.69], [-2.16, -3.04, 25.76], [-13.82, -8.59, 50.92], [-4.13, -6.43, 49.61], [-4.12, -6.43, 46.82], [-13.81, -8.59, 45.51], [-4.12, -6.44, 42.36], [-13.81, -8.6, 41.05], [-13.81, -8.59, 38.26], [-4.12, -6.43, 36.95], [-13.81, -8.59, 33.8], [-4.12, -6.43, 32.48], [-4.13, -6.43, 29.69], [-13.79, -8.56, 28.35], [-9.35, -3.4, 50.92], [-10.09, -1.24, 49.61], [-10.08, -1.24, 46.82], [-9.34, -3.4, 45.51], [-10.08, -1.24, 42.36], [-9.34, -3.4, 41.05], [-9.34, -3.4, 38.26], [-10.08, -1.24, 36.95], [-9.34, -3.39, 33.8], [-10.08, -1.22, 32.51], [-10.09, -1.11, 29.74], [-9.38, -3.35, 28.57], [-1.9, -0.8, 50.92], [-7.85, -7.73, 49.61], [-7.85, -7.73, 46.82], [-1.89, -0.8, 45.51], [-7.85, -7.73, 42.36], [-1.89, -0.8, 41.05], [-1.89, -0.8, 38.26], [-7.85, -7.73, 36.95], [-1.89, -0.8, 33.8], [-7.84, -7.73, 32.47], [-7.85, -7.72, 29.64], [-1.85, -0.78, 28.32], [-13.07, -4.69, 50.92], [-3.38, -2.53, 49.61], [-3.38, -2.54, 46.82], [-13.07, -4.7, 45.51], [-3.38, -2.54, 42.36], [-13.06, -4.7, 41.05], [-13.07, -4.7, 38.26], [-3.38, -2.54, 36.95], [-13.06, -4.69, 33.8], [-3.36, -2.53, 32.51], [-3.22, -2.53, 29.72], [-13.03, -4.71, 28.42], [-5.62, -2.1, 50.92], [-11.58, -9.03, 49.61], [-11.57, -9.03, 46.82], [-5.62, -2.1, 45.51], [-11.57, -9.03, 42.36], [-5.62, -2.1, 41.05], [-5.62, -2.1, 38.26], [-11.57, -9.03, 36.95], [-5.62, -2.1, 33.8], [-11.57, -9.02, 32.5], [-11.58, -8.92, 29.71], [-5.57, -2.11, 28.59], [-6.37, -5.99, 50.92], [-7.11, -3.83, 49.61], [-7.1, -3.84, 46.82], [-6.36, -6.0, 45.51], [-7.1, -3.84, 42.36], [-6.36, -6.0, 41.05], [-6.36, -6.0, 38.26], [-7.1, -3.83, 36.95], [-6.36, -5.99, 33.8], [-7.1, -3.84, 32.51], [-7.08, -3.91, 29.73], [-6.36, -5.99, 28.31], [-10.09, -7.29, 50.92], [-10.83, -5.13, 49.61], [-10.83, -5.13, 46.82], [-10.09, -7.3, 45.51], [-10.83, -5.14, 42.36], [-10.08, -7.3, 41.05], [-10.09, -7.29, 38.26], [-10.83, -5.13, 36.95], [-10.08, -7.29, 33.8], [-10.82, -5.14, 32.51], [-10.83, -5.2, 29.74], [-10.08, -7.29, 28.31]], "relaxed_positions_A": [[-8.27, -2.66, 6.68], [-6.08, -0.89, 6.91], [-5.16, -2.86, 6.9], [-6.2, -4.9, 6.92], [-10.38, -5.79, 7.99], [-7.61, -1.44, 7.78], [-9.06, -6.9, 8.25], [-10.44, -8.82, 8.59], [-9.81, -4.28, 8.77], [-6.66, -2.56, 8.87], [-9.31, -1.66, 8.85], [-7.45, -9.02, 8.89], [-7.63, -4.53, 8.79], [-6.35, -6.54, 9.11], [-7.9, -7.43, 9.79], [-10.37, -2.88, 9.93], [-9.38, -8.32, 10.59], [-7.89, -1.22, 10.78], [-8.29, -5.84, 10.75], [-6.26, -4.09, 10.91], [-8.91, -3.22, 11.02], [-5.66, -1.46, 11.06], [-5.29, -6.11, 11.19], [-6.76, -8.05, 11.28], [-10.45, -8.99, 12.01], [-7.82, -4.42, 11.96], [-8.94, -0.8, 12.75], [-10.38, -2.81, 12.91], [-10.03, -7.44, 13.01], [-6.7, -5.57, 13.06], [-9.31, -4.86, 13.1], [-7.42, -2.99, 13.15], [-7.77, -7.61, 13.26], [-6.33, -0.53, 13.41], [-7.82, -1.43, 14.16], [-10.43, -5.98, 14.16], [-9.31, -2.33, 14.9], [-7.87, -4.35, 15.05], [-8.22, -8.97, 15.16], [-6.33, -7.1, 15.21], [-8.94, -6.39, 15.25], [-5.61, -4.52, 15.3], [-5.26, -0.05, 15.4], [-6.7, -2.06, 15.56], [-10.43, -2.96, 16.3], [-7.82, -7.51, 16.3], [-8.94, -3.86, 17.05], [-10.38, -5.88, 17.2], [-10.03, -1.41, 17.31], [-6.7, -8.63, 17.36], [-9.31, -7.92, 17.4], [-7.42, -6.05, 17.44], [-7.77, -1.58, 17.55], [-6.33, -3.6, 17.71], [-7.82, -4.5, 18.45], [-10.43, -9.04, 18.45], [-9.31, -5.4, 19.2], [-7.87, -7.41, 19.35], [-8.22, -2.94, 19.46], [-6.33, -1.07, 19.51], [-8.94, -0.36, 19.55], [-5.61, -7.58, 19.59], [-5.26, -3.11, 19.7], [-6.7, -5.13, 19.86], [-10.43, -6.03, 20.6], [-7.83, -1.49, 20.65], [-8.93, -6.94, 21.37], [-10.36, -8.93, 21.46], [-10.04, -4.5, 21.61], [-6.74, -2.66, 21.62], [-9.36, -1.88, 21.69], [-7.4, -0.06, 21.85], [-7.78, -4.68, 21.83], [-6.31, -6.71, 22.01], [-7.76, -7.58, 22.84], [-10.5, -3.03, 22.7], [-9.27, -8.44, 23.55], [-7.99, -1.41, 23.84], [-8.15, -5.99, 23.75], [-6.36, -4.21, 23.79], [-9.02, -3.39, 23.74], [-5.77, -1.58, 23.83], [-5.2, -6.15, 23.99], [-6.57, -8.11, 24.36], [-5.24, -0.08, 24.64], [-8.03, -4.46, 24.84], [-9.46, -0.95, 25.76], [-10.45, -3.01, 25.78], [-9.54, -5.03, 25.72], [-7.45, -3.13, 25.86], [-3.06, -2.66, 6.68], [-0.86, -0.89, 6.91], [-10.37, -2.86, 6.9], [-11.41, -4.9, 6.92], [-5.17, -5.79, 7.99], [-2.4, -1.44, 7.78], [-14.28, -6.9, 8.25], [-5.22, -8.82, 8.59], [-4.59, -4.28, 8.77], [-11.87, -2.56, 8.87], [-4.1, -1.66, 8.85], [-12.66, -9.02, 8.89], [-12.84, -4.53, 8.79], [-11.56, -6.54, 9.11], [-13.11, -7.43, 9.79], [-5.15, -2.88, 9.93], [-14.59, -8.32, 10.59], [-2.68, -1.22, 10.78], [-13.5, -5.84, 10.75], [-11.48, -4.09, 10.91], [-3.69, -3.22, 11.02], [-10.87, -1.46, 11.06], [-10.5, -6.11, 11.19], [-11.98, -8.05, 11.28], [-5.24, -8.99, 12.01], [-2.61, -4.42, 11.96], [-3.73, -0.8, 12.75], [-5.16, -2.81, 12.91], [-4.82, -7.44, 13.01], [-11.92, -5.57, 13.06], [-4.1, -4.86, 13.1], [-2.21, -2.99, 13.15], [-12.99, -7.61, 13.26], [-1.12, -0.53, 13.41], [-2.61, -1.43, 14.16], [-5.21, -5.98, 14.16], [-4.1, -2.33, 14.9], [-2.66, -4.35, 15.05], [-13.43, -8.97, 15.16], [-11.55, -7.1, 15.21], [-3.73, -6.39, 15.25], [-10.83, -4.52, 15.3], [-0.05, -0.05, 15.4], [-1.49, -2.06, 15.56], [-5.21, -2.96, 16.3], [-13.04, -7.51, 16.3], [-3.73, -3.86, 17.05], [-5.16, -5.88, 17.2], [-4.82, -1.41, 17.31], [-11.92, -8.63, 17.36], [-14.53, -7.92, 17.4], [-12.64, -6.05, 17.44], [-2.56, -1.58, 17.55], [-11.55, -3.6, 17.71], [-2.61, -4.5, 18.45], [-5.21, -9.04, 18.45], [-4.1, -5.4, 19.2], [-13.09, -7.41, 19.35], [-3.0, -2.94, 19.46], [-1.12, -1.07, 19.51], [-3.73, -0.36, 19.55], [-10.83, -7.58, 19.59], [-10.48, -3.11, 19.7], [-11.92, -5.13, 19.86], [-5.21, -6.04, 20.6], [-2.61, -1.5, 20.66], [-14.14, -6.95, 21.37], [-5.16, -8.93, 21.46], [-4.84, -4.5, 21.6], [-11.93, -2.67, 21.6], [-4.16, -1.88, 21.67], [-2.19, -0.06, 21.85], [-13.0, -4.68, 21.82], [-11.54, -6.7, 22.0], [-12.97, -7.57, 22.83], [-5.28, -3.02, 22.7], [-14.48, -8.44, 23.54], [-2.77, -1.4, 23.94], [-13.38, -5.97, 23.75], [-11.58, -4.21, 23.79], [-3.8, -3.37, 23.72], [-10.97, -1.58, 23.82], [-10.41, -6.16, 23.98], [-11.79, -8.1, 24.35], [-10.44, -0.09, 24.64], [-2.81, -4.43, 24.82], [-4.25, -0.93, 25.76], [-5.28, -3.0, 25.77], [-4.3, -4.99, 25.73], [-2.22, -3.05, 25.81], [-13.79, -8.59, 51.0], [-4.1, -6.43, 49.69], [-4.1, -6.44, 46.91], [-13.79, -8.6, 45.6], [-4.1, -6.44, 42.44], [-13.79, -8.6, 41.13], [-13.79, -8.6, 38.34], [-4.1, -6.43, 37.04], [-13.79, -8.59, 33.88], [-4.1, -6.43, 32.56], [-4.1, -6.44, 29.77], [-13.77, -8.57, 28.43], [-9.32, -3.4, 51.0], [-10.06, -1.24, 49.69], [-10.06, -1.24, 46.91], [-9.32, -3.4, 45.6], [-10.06, -1.24, 42.44], [-9.32, -3.41, 41.13], [-9.32, -3.4, 38.34], [-10.06, -1.24, 37.04], [-9.32, -3.4, 33.88], [-10.06, -1.22, 32.58], [-10.06, -1.13, 29.81], [-9.34, -3.36, 28.64], [-1.87, -0.8, 51.0], [-7.83, -7.73, 49.69], [-7.82, -7.73, 46.91], [-1.87, -0.8, 45.6], [-7.82, -7.74, 42.44], [-1.87, -0.81, 41.13], [-1.87, -0.8, 38.34], [-7.82, -7.73, 37.04], [-1.87, -0.8, 33.88], [-7.82, -7.73, 32.56], [-7.83, -7.73, 29.75], [-1.84, -0.79, 28.42], [-13.05, -4.7, 51.0], [-3.36, -2.54, 49.69], [-3.35, -2.54, 46.91], [-13.04, -4.7, 45.6], [-3.35, -2.54, 42.44], [-13.04, -4.7, 41.13], [-13.04, -4.7, 38.34], [-3.35, -2.54, 37.04], [-13.04, -4.7, 33.88], [-3.34, -2.53, 32.58], [-3.24, -2.54, 29.8], [-13.03, -4.72, 28.49], [-5.6, -2.1, 51.0], [-11.55, -9.03, 49.69], [-11.55, -9.03, 46.91], [-5.59, -2.1, 45.6], [-11.55, -9.04, 42.44], [-5.59, -2.11, 41.13], [-5.59, -2.1, 38.34], [-11.55, -9.03, 37.04], [-5.59, -2.1, 33.88], [-11.55, -9.02, 32.58], [-11.57, -8.92, 29.8], [-5.57, -2.1, 28.66], [-6.34, -6.0, 51.0], [-7.08, -3.84, 49.69], [-7.08, -3.84, 46.91], [-6.34, -6.0, 45.6], [-7.08, -3.84, 42.44], [-6.34, -6.0, 41.13], [-6.34, -6.0, 38.34], [-7.08, -3.84, 37.04], [-6.34, -5.99, 33.88], [-7.08, -3.84, 32.59], [-7.06, -3.91, 29.82], [-6.34, -6.0, 28.43], [-10.07, -7.3, 51.0], [-10.81, -5.13, 49.69], [-10.8, -5.14, 46.91], [-10.06, -7.3, 45.6], [-10.8, -5.14, 42.44], [-10.06, -7.3, 41.13], [-10.06, -7.3, 38.34], [-10.8, -5.14, 37.04], [-10.06, -7.29, 33.88], [-10.8, -5.14, 32.59], [-10.83, -5.18, 29.82], [-10.06, -7.28, 28.42]], "largest_force_eV_per_A": 0.094}, "notes_on_the_results": {"known_limit": "An outer plane is only partly filled on GdAlO₃(110) (which keeps GdO₂ of a plane of Gd₂O₅). Such a face's bare levels may be far from a real surface's, and so may the line-up where the crystals hardly bond. The comparison with measurements didn't count these among its partly filled polar planes. Where our DFT code holds a lanthanide's 4f shell in the core, it uses pslibrary's PAW files with an added f projector. That projector was set by agreement with VASP, so a repeat in VASP isn't wholly independent.", "warnings": ["Relaxation hadn't settled in the joined cell (0.09 eV/Å)."]}, "run_times": ["structure search with the learned potential PET-MAD and D3 (264 atoms): 865 s on 16 vCPUs (AMD EPYC).", "r²SCAN+rVV10 potentials and edges of a bulk crystal in our DFT code (20 atoms): 5 s on 16 vCPUs (AMD EPYC).", "HSE06 band edges of a bulk crystal in our DFT code (20 atoms): 28 s on 16 vCPUs (AMD EPYC).", "r²SCAN+rVV10 potentials and edges of a bulk crystal in our DFT code (8 atoms): 8 s on 16 vCPUs (Intel Xeon).", "HSE06 band edges of a bulk crystal in our DFT code (8 atoms): 14 s on 16 vCPUs (Intel Xeon).", "r²SCAN+rVV10 relaxation of a slab in our DFT code, 7 runs (180 to 264 atoms): 1,044 to 8,440 s each on 16 vCPUs (AMD EPYC, Intel Xeon).", "r²SCAN+rVV10 single point of a slab in our DFT code, 2 runs (264 atoms): 1,402 to 2,119 s each on 60 vCPUs (AMD EPYC).", "r²SCAN+rVV10 single point of a slab in our DFT code, 2 runs (180 atoms): 752 to 806 s each on 16 vCPUs (AMD EPYC).", "r²SCAN+rVV10 relaxation of a slab in our DFT code (84 atoms): 86 s on 16 vCPUs (Intel Xeon).", "r²SCAN+rVV10 single point of a slab in our DFT code (84 atoms): 82 s on 16 vCPUs (AMD EPYC)."]}